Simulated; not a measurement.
{"material": "Pmc2₁ AlGaN₂(110) [wurtzite (10-10)] on P-3m1 ZrS₂(0001)", "family": "junctions of semiconductors and insulators", "design": {"substrate": "ZrS2", "film": "AlGaN2", "fit": 1}, "method": "One abrupt interface between two stoichiometric slabs in vacuum, at 0 K, with the film strained to the substrate. Indices are on the axes of each space group's standard setting. Each crystal was relaxed beforehand in r²SCAN+rVV10 in VASP. The learned potential PET-MAD ranked its faces and endings, and with D3 chose the arrangement, and but for magnetic metals and some other magnets set the film's thinning and inner displacements and each slab's far face, which DFT holds as they are. r²SCAN+rVV10 in our DFT code (PAW, 480 eV, dipole correction) relaxed up to 6 Å on each side of the interface, and the same atoms of each slab alone, for up to three pairs of endings. The values are those of the pair with the highest work of separation less the cost of its two cuts, which is the potential's less what the bare slabs gain in DFT. Band edges are those of the unstrained bulk crystals in HSE06, plus any spin–orbit shift from r²SCAN in VASP, lined up by the atoms' potentials in each slab's middle, and followed to the interface along any field there.", "check_against_measurements": {"summary": "The valence offsets were compared with published measurements on 103 pairs, whatever face was measured, and the conduction offsets on 40, many of them derived from measured gaps. They were 0.91 and 0.93 eV off (root mean square). Half of the valence offsets were within 0.38 eV, but 19 missed by over 1 eV, and the worst by 3.9 eV. Sorted afterwards, those with a face that is said to be made neutral by a partly filled plane, or with a warning of a field, did no better than predicting no change, and those with a gap of over 6 eV were about 1.2 eV off. The work and the dipole are unchecked. About a fifth of the library was added after this comparison: most of its magnets, ordered alloys and semimetals, every crystal of over 24 atoms, and those with Pr, Nd or a noble gas.", "properties": {"valence offset": {"bar": "missed, with a mean error in a change of 0.92 eV, against a bar of 0.35 and 1.76 for predicting no change", "least_change_taken_as_resolved": "0.95 eV"}, "conduction offset": {"bar": "missed, with a mean error in a change of 0.70 eV, against a bar of 0.35 and 1.42 for predicting no change", "least_change_taken_as_resolved": "0.95 eV"}}}, "warnings": ["AlGaN₂ is a small ordered cell, which stands for a crystal whose mixed atoms are usually disordered. Its gap and band edges may differ from a random one's by a few tenths of an eV.", "Nothing tests how far the two crystals would react in time, or whether this interface could be grown. Other faces, endings or oxygen contents can give very different values."], "substrate": {"formula": "ZrS2", "space_group": "P-3m1", "lattice_lengths_A": [3.678, 3.678, 5.856], "face": "(0001)", "cells_in_the_ending": 1, "outer_planes_before_relaxing": "S, Zr at 1.4 Å, S at 2.9 Å", "on_the_relaxed_bare_face": "each element's outermost atom lies at a depth of 0.0 Å for S and 1.4 Å for Zr", "hse06_gap_eV": 1.67, "r2scan_rvv10_gap_without_spin_orbit_coupling_eV": 1.17, "spin_orbit_coupling_included": true, "bare_ionisation_energy_eV": 6.84, "bare_electron_affinity_eV": 5.17}, "film": {"formula": "AlGaN2", "space_group": "Pmc2_1", "lattice_lengths_A": [3.141, 5.435, 5.088], "face": "(110)", "cells_in_the_ending": 1, "outer_planes_before_relaxing": "AlGaN₂, AlGaN₂ at 0.9 Å, AlGaN₂ at 2.7 Å", "on_the_relaxed_bare_face": "each element's outermost atom lies at a depth of 0.0 Å for N, 0.2 Å for Ga and 0.2 Å for Al", "note": "The lattice lengths are the unstrained crystal's, and the bare levels the strained film's.", "hse06_gap_eV": 4.39, "r2scan_rvv10_gap_without_spin_orbit_coupling_eV": 3.55, "spin_orbit_coupling_included": true, "bare_ionisation_energy_eV": 6.71, "bare_electron_affinity_eV": 2.33}, "fit": "3 cells of AlGaN₂(110) on 8 of ZrS₂(0001), with [1-10] along [1-100], in 93.7 Å² and 264 atoms; the film is strained by +1.5% and −3.6% in the plane and +0.7% along its normal", "values": {"valence_offset_eV": 0.12, "conduction_offset_eV": 2.84, "work_of_separation_J_per_m2": 0.48, "shortest_distance_across_A": 2.47, "interface_dipole_eV": -0.0, "alignment": "between types I and II, as the two valence edges are nearly level"}, "standard_errors": {}, "definitions": {"valence_offset_eV": "The film's valence edge less the substrate's.", "conduction_offset_eV": "The film's conduction edge less the substrate's.", "work_of_separation_J_per_m2": "The energy to part the interface into two relaxed slabs, with the film still strained.", "shortest_distance_across_A": "The shortest distance between an atom of the substrate and one of the film.", "interface_dipole_eV": "How far joining raises the film's levels against the substrate's, from where a common vacuum level puts them."}, "search": ["the learned potential PET-MAD, with D3's dispersion, relaxed 32 placings, and has a work of separation of 0.59 J/m² for this one", "ZrS₂ ends, before relaxing and in one cell of its face, in S, Zr at 1.4 Å, S at 2.9 Å", "AlGaN₂ ends, before relaxing and in one cell of its face, in AlGaN₂, AlGaN₂ at 0.9 Å, AlGaN₂ at 2.7 Å", "AlGaN₂'s indices are on its ordered cell's axes, and its (110) is the (10-10) face of its parent wurtzite"], "other_endings": [], "bonding": "shortest distance across 2.47 Å (Al–S, the film's atom first); contacts within 1.17 times their covalent radii and 0.7 Å of both atoms' shortest: Al–S 1.1 per nm² at 2.47 Å, Ga–S 1.1 per nm² at 2.56 Å", "structure": {"cell_A": [[0.0, 6.37, 0.0], [-14.712, 0.0, 0.0], [0.0, 0.0, 53.76]], "symbols": "S Zr S S Zr S S Zr S S Zr S S Zr S S Zr S S Zr S S Zr S S Zr S S Zr S S Zr S S Zr S S Zr S S Zr S S Zr S S Zr S S Zr S S Zr S S Zr S S Zr S S Zr S S Zr S S Zr S S Zr S S Zr S S Zr S S Zr S S Zr S S Zr S S Zr S S Zr S S Zr S N Ga Al N N Al Ga N N Ga Al N N Al Ga N N Ga Al N N Al Ga N N Ga Al N N Al Ga N N Ga Al N N Al Ga N N Ga Al N N Al Ga N N Ga Al N N Al Ga N N Ga Al N N Al Ga N N Ga Al N N Al Ga N N Ga Al N N Al Ga N N Ga Al N N Al Ga N N Ga Al N N Al Ga N N Ga Al N N Al Ga N N Ga Al N N Al Ga N N Ga Al N N Al Ga N N Ga Al N N Al Ga N N Ga Al N N Al Ga N N Ga Al N N Al Ga N N Ga Al N N Al Ga N N Ga Al N N Al Ga N N Ga Al N N Al Ga N", "substrate_atoms": 96, "positions_from_the_learned_potential_A": [[-9.2, 1.05, 6.84], [-11.04, 6.36, 8.28], [-11.03, 2.12, 9.71], [-9.19, 1.06, 12.63], [-11.03, -0.0, 14.07], [-11.03, 2.12, 15.51], [-9.19, 1.06, 18.49], [-11.03, -0.0, 19.93], [-11.03, 2.12, 21.37], [-9.23, 1.05, 24.26], [-11.1, 0.0, 25.66], [-10.91, 2.11, 27.27], [-11.03, 4.24, 6.84], [-12.88, 3.17, 8.28], [-12.87, 5.3, 9.71], [-11.03, 4.25, 12.63], [-12.87, 3.19, 14.07], [-12.87, 5.31, 15.51], [-11.03, 4.25, 18.49], [-12.87, 3.19, 19.93], [-12.87, 5.31, 21.37], [-11.1, 4.22, 24.3], [-12.87, 3.23, 25.85], [-12.89, 5.36, 27.15], [-5.52, 1.05, 6.84], [-7.36, 6.36, 8.28], [-7.36, 2.12, 9.71], [-5.52, 1.06, 12.63], [-7.36, -0.0, 14.07], [-7.36, 2.12, 15.51], [-5.52, 1.06, 18.49], [-7.36, -0.0, 19.93], [-7.36, 2.12, 21.37], [-5.56, 1.03, 24.24], [-7.39, 0.06, 25.73], [-7.37, 2.16, 27.11], [-7.36, 4.24, 6.84], [-9.2, 3.17, 8.28], [-9.19, 5.3, 9.71], [-7.36, 4.25, 12.63], [-9.19, 3.19, 14.07], [-9.19, 5.31, 15.51], [-7.36, 4.25, 18.49], [-9.19, 3.19, 19.93], [-9.19, 5.31, 21.37], [-7.39, 4.33, 24.26], [-9.18, 3.19, 25.64], [-9.29, 5.31, 27.15], [-1.84, 1.05, 6.84], [-3.68, 6.36, 8.28], [-3.68, 2.12, 9.71], [-1.84, 1.06, 12.63], [-3.68, -0.0, 14.07], [-3.68, 2.12, 15.51], [-1.84, 1.06, 18.49], [-3.68, -0.0, 19.93], [-3.68, 2.12, 21.37], [-1.83, 1.1, 24.28], [-3.68, 0.03, 25.64], [-3.79, 2.13, 27.11], [-3.68, 4.24, 6.84], [-5.52, 3.17, 8.28], [-5.52, 5.3, 9.71], [-3.68, 4.25, 12.63], [-5.52, 3.19, 14.07], [-5.52, 5.31, 15.51], [-3.68, 4.25, 18.49], [-5.52, 3.19, 19.93], [-5.52, 5.31, 21.37], [-3.71, 4.27, 24.24], [-5.57, 3.17, 25.63], [-5.52, 5.33, 27.2], [-12.87, 1.05, 6.84], [-0.0, 6.36, 8.28], [-0.0, 2.12, 9.71], [-12.87, 1.06, 12.63], [0.0, 0.0, 14.07], [0.0, 2.12, 15.51], [-12.87, 1.06, 18.49], [0.0, 0.0, 19.93], [0.0, 2.12, 21.37], [-12.92, 1.16, 24.34], [-0.03, 6.33, 25.7], [-0.12, 2.13, 27.26], [-0.0, 4.24, 6.84], [-1.84, 3.17, 8.28], [-1.84, 5.3, 9.71], [0.0, 4.25, 12.63], [-1.84, 3.19, 14.07], [-1.84, 5.31, 15.51], [0.0, 4.25, 18.49], [-1.84, 3.19, 19.93], [-1.84, 5.31, 21.37], [-14.7, 4.2, 24.33], [-1.92, 3.24, 25.7], [-1.88, 5.33, 27.14], [-0.46, 3.74, 46.91], [-2.25, 3.71, 46.69], [-2.27, 0.52, 46.69], [-0.52, 0.48, 46.92], [-2.99, 5.33, 46.07], [-4.85, 5.31, 46.11], [-4.87, 2.1, 46.12], [-2.94, 2.08, 46.01], [-0.45, 5.33, 44.23], [-2.38, 5.31, 44.17], [-2.38, 2.11, 44.17], [-0.52, 2.08, 44.19], [-2.98, 0.56, 43.32], [-4.85, 0.53, 43.31], [-4.86, 3.7, 43.31], [-2.92, 3.68, 43.29], [-0.46, 0.56, 41.49], [-2.4, 0.53, 41.48], [-2.39, 3.71, 41.48], [-0.52, 3.67, 41.45], [-2.97, 2.15, 40.59], [-4.84, 2.12, 40.57], [-4.85, 5.3, 40.57], [-2.91, 5.27, 40.55], [-0.46, 2.15, 38.76], [-2.4, 2.12, 38.74], [-2.39, 5.3, 38.74], [-0.52, 5.27, 38.72], [-2.97, 3.75, 37.85], [-4.84, 3.72, 37.83], [-4.85, 0.52, 37.83], [-2.91, 0.49, 37.81], [-0.46, 3.75, 36.02], [-2.4, 3.72, 36.0], [-2.39, 0.53, 36.0], [-0.52, 0.49, 35.98], [-2.97, 5.34, 35.11], [-4.84, 5.31, 35.09], [-4.85, 2.12, 35.09], [-2.91, 2.09, 35.08], [-0.46, 5.34, 33.28], [-2.4, 5.32, 33.27], [-2.4, 2.11, 33.26], [-0.53, 2.09, 33.25], [-2.98, 0.56, 32.41], [-4.84, 0.52, 32.37], [-4.84, 3.71, 32.36], [-2.91, 3.69, 32.39], [-0.5, 0.57, 30.55], [-2.42, 0.52, 30.51], [-2.41, 3.71, 30.54], [-0.55, 3.67, 30.51], [-2.94, 2.15, 29.78], [-4.7, 2.12, 29.83], [-4.82, 5.29, 29.69], [-2.98, 5.26, 29.77], [-5.36, 3.74, 46.91], [-7.16, 3.71, 46.69], [-7.17, 0.52, 46.69], [-5.42, 0.48, 46.92], [-7.9, 5.33, 46.07], [-9.76, 5.31, 46.11], [-9.77, 2.1, 46.12], [-7.84, 2.08, 46.01], [-5.36, 5.33, 44.23], [-7.28, 5.31, 44.17], [-7.28, 2.11, 44.17], [-5.42, 2.08, 44.19], [-7.89, 0.56, 43.32], [-9.76, 0.53, 43.31], [-9.76, 3.7, 43.31], [-7.82, 3.68, 43.29], [-5.37, 0.56, 41.49], [-7.3, 0.53, 41.48], [-7.29, 3.71, 41.48], [-5.42, 3.67, 41.45], [-7.87, 2.15, 40.59], [-9.74, 2.12, 40.57], [-9.75, 5.3, 40.57], [-7.82, 5.27, 40.55], [-5.37, 2.15, 38.76], [-7.3, 2.12, 38.74], [-7.29, 5.3, 38.74], [-5.42, 5.27, 38.72], [-7.87, 3.75, 37.85], [-9.74, 3.72, 37.83], [-9.75, 0.52, 37.83], [-7.82, 0.49, 37.81], [-5.37, 3.75, 36.02], [-7.3, 3.72, 36.0], [-7.29, 0.53, 36.0], [-5.42, 0.49, 35.98], [-7.87, 5.34, 35.11], [-9.74, 5.31, 35.09], [-9.75, 2.12, 35.09], [-7.82, 2.09, 35.08], [-5.37, 5.33, 33.28], [-7.31, 5.32, 33.25], [-7.3, 2.12, 33.27], [-5.43, 2.09, 33.24], [-7.88, 0.57, 32.4], [-9.73, 0.54, 32.36], [-9.73, 3.71, 32.36], [-7.81, 3.67, 32.37], [-5.39, 0.57, 30.52], [-7.33, 0.56, 30.49], [-7.32, 3.69, 30.51], [-5.45, 3.66, 30.47], [-7.97, 2.16, 29.73], [-9.76, 2.12, 29.71], [-9.61, 5.3, 29.76], [-7.79, 5.28, 29.78], [-10.27, 3.74, 46.91], [-12.06, 3.71, 46.69], [-12.07, 0.52, 46.69], [-10.33, 0.48, 46.92], [-12.8, 5.33, 46.07], [-14.66, 5.31, 46.11], [-14.68, 2.1, 46.12], [-12.75, 2.08, 46.01], [-10.26, 5.33, 44.23], [-12.19, 5.31, 44.17], [-12.19, 2.11, 44.17], [-10.33, 2.08, 44.19], [-12.79, 0.56, 43.32], [-14.66, 0.53, 43.31], [-14.67, 3.7, 43.31], [-12.72, 3.68, 43.29], [-10.27, 0.56, 41.49], [-12.21, 0.53, 41.48], [-12.19, 3.71, 41.48], [-10.32, 3.67, 41.45], [-12.78, 2.15, 40.59], [-14.65, 2.12, 40.57], [-14.66, 5.3, 40.57], [-12.72, 5.27, 40.55], [-10.27, 2.15, 38.76], [-12.21, 2.12, 38.74], [-12.19, 5.3, 38.74], [-10.32, 5.27, 38.72], [-12.78, 3.75, 37.85], [-14.65, 3.72, 37.83], [-14.66, 0.52, 37.83], [-12.72, 0.49, 37.81], [-10.27, 3.75, 36.02], [-12.21, 3.72, 36.0], [-12.19, 0.53, 36.0], [-10.32, 0.49, 35.98], [-12.78, 5.34, 35.11], [-14.65, 5.31, 35.09], [-14.66, 2.12, 35.09], [-12.72, 2.09, 35.08], [-10.26, 5.34, 33.27], [-12.2, 5.32, 33.26], [-12.2, 2.12, 33.27], [-10.33, 2.09, 33.24], [-12.78, 0.56, 32.41], [-14.64, 0.55, 32.39], [-14.64, 3.69, 32.39], [-12.71, 3.69, 32.38], [-10.3, 0.54, 30.52], [-12.23, 0.56, 30.5], [-12.22, 3.69, 30.53], [-10.36, 3.7, 30.47], [-12.8, 2.16, 29.76], [-14.59, 2.12, 29.7], [-14.57, 5.3, 29.93], [-12.76, 5.28, 29.78]], "relaxed_positions_A": [[-9.2, 1.05, 6.84], [-11.04, 6.36, 8.28], [-11.03, 2.12, 9.71], [-9.19, 1.06, 12.63], [-11.03, 0.0, 14.07], [-11.03, 2.12, 15.51], [-9.19, 1.06, 18.49], [-11.03, 0.0, 19.93], [-11.03, 2.12, 21.37], [-9.23, 1.07, 24.28], [-11.08, 0.0, 25.72], [-10.9, 2.13, 27.29], [-11.03, 4.24, 6.84], [-12.88, 3.17, 8.28], [-12.87, 5.3, 9.71], [-11.03, 4.25, 12.63], [-12.87, 3.19, 14.07], [-12.87, 5.31, 15.51], [-11.03, 4.25, 18.49], [-12.87, 3.19, 19.93], [-12.87, 5.31, 21.37], [-11.06, 4.23, 24.33], [-12.85, 3.25, 25.86], [-12.86, 5.36, 27.2], [-5.52, 1.05, 6.84], [-7.36, 6.36, 8.28], [-7.36, 2.12, 9.71], [-5.52, 1.06, 12.63], [-7.36, 0.0, 14.07], [-7.36, 2.12, 15.51], [-5.52, 1.06, 18.49], [-7.36, 0.0, 19.93], [-7.36, 2.12, 21.37], [-5.53, 1.05, 24.27], [-7.37, 0.08, 25.74], [-7.36, 2.16, 27.16], [-7.36, 4.24, 6.84], [-9.2, 3.17, 8.28], [-9.19, 5.3, 9.71], [-7.36, 4.25, 12.63], [-9.19, 3.19, 14.07], [-9.19, 5.31, 15.51], [-7.36, 4.25, 18.49], [-9.19, 3.19, 19.93], [-9.19, 5.31, 21.37], [-7.34, 4.33, 24.29], [-9.14, 3.2, 25.67], [-9.24, 5.32, 27.16], [-1.84, 1.05, 6.84], [-3.68, 6.36, 8.28], [-3.68, 2.12, 9.71], [-1.84, 1.06, 12.63], [-3.68, 0.0, 14.07], [-3.68, 2.12, 15.51], [-1.84, 1.06, 18.49], [-3.68, 0.0, 19.93], [-3.68, 2.12, 21.37], [-1.79, 1.11, 24.29], [-3.64, 0.04, 25.67], [-3.72, 2.14, 27.13], [-3.68, 4.24, 6.84], [-5.52, 3.17, 8.28], [-5.52, 5.3, 9.71], [-3.68, 4.25, 12.63], [-5.52, 3.19, 14.07], [-5.52, 5.31, 15.51], [-3.68, 4.25, 18.49], [-5.52, 3.19, 19.93], [-5.52, 5.31, 21.37], [-3.72, 4.29, 24.26], [-5.56, 3.16, 25.7], [-5.5, 5.35, 27.22], [-12.87, 1.05, 6.84], [-0.0, 6.36, 8.28], [-0.0, 2.12, 9.71], [-12.87, 1.06, 12.63], [0.0, 0.0, 14.07], [0.0, 2.12, 15.51], [-12.87, 1.06, 18.49], [0.0, 0.0, 19.93], [0.0, 2.12, 21.37], [-12.9, 1.17, 24.37], [-0.0, 6.34, 25.75], [-0.1, 2.14, 27.27], [-0.0, 4.24, 6.84], [-1.84, 3.17, 8.28], [-1.84, 5.3, 9.71], [0.0, 4.25, 12.63], [-1.84, 3.19, 14.07], [-1.84, 5.31, 15.51], [0.0, 4.25, 18.49], [-1.84, 3.19, 19.93], [-1.84, 5.31, 21.37], [-14.68, 4.22, 24.36], [-1.92, 3.25, 25.7], [-1.87, 5.33, 27.17], [-0.47, 3.72, 46.93], [-2.26, 3.7, 46.7], [-2.27, 0.51, 46.71], [-0.53, 0.47, 46.94], [-3.0, 5.32, 46.08], [-4.86, 5.3, 46.12], [-4.88, 2.08, 46.13], [-2.95, 2.07, 46.03], [-0.46, 5.32, 44.24], [-2.39, 5.3, 44.18], [-2.39, 2.1, 44.18], [-0.53, 2.07, 44.21], [-2.99, 0.54, 43.34], [-4.86, 0.52, 43.33], [-4.87, 3.69, 43.33], [-2.93, 3.67, 43.31], [-0.47, 0.55, 41.51], [-2.41, 0.52, 41.49], [-2.4, 3.69, 41.49], [-0.53, 3.66, 41.47], [-2.98, 2.14, 40.61], [-4.85, 2.11, 40.58], [-4.86, 5.28, 40.58], [-2.92, 5.25, 40.57], [-0.47, 2.14, 38.77], [-2.41, 2.11, 38.76], [-2.4, 5.29, 38.75], [-0.53, 5.25, 38.73], [-2.98, 3.74, 37.87], [-4.85, 3.7, 37.85], [-4.86, 0.51, 37.84], [-2.92, 0.48, 37.83], [-0.47, 3.74, 36.03], [-2.41, 3.71, 36.02], [-2.4, 0.51, 36.02], [-0.53, 0.48, 35.99], [-2.98, 5.33, 35.13], [-4.85, 5.3, 35.11], [-4.86, 2.1, 35.11], [-2.92, 2.07, 35.09], [-0.47, 5.33, 33.29], [-2.41, 5.3, 33.28], [-2.41, 2.1, 33.28], [-0.54, 2.08, 33.26], [-2.99, 0.55, 32.42], [-4.85, 0.51, 32.39], [-4.85, 3.7, 32.38], [-2.92, 3.67, 32.38], [-0.5, 0.57, 30.56], [-2.43, 0.51, 30.52], [-2.42, 3.7, 30.54], [-0.56, 3.66, 30.52], [-2.96, 2.14, 29.77], [-4.72, 2.11, 29.87], [-4.82, 5.29, 29.7], [-2.97, 5.26, 29.75], [-5.37, 3.72, 46.93], [-7.17, 3.7, 46.7], [-7.18, 0.51, 46.71], [-5.43, 0.47, 46.94], [-7.9, 5.32, 46.08], [-9.77, 5.3, 46.12], [-9.78, 2.08, 46.13], [-7.85, 2.07, 46.03], [-5.37, 5.32, 44.24], [-7.29, 5.3, 44.18], [-7.29, 2.1, 44.18], [-5.43, 2.07, 44.21], [-7.89, 0.54, 43.34], [-9.77, 0.52, 43.33], [-9.77, 3.69, 43.33], [-7.83, 3.67, 43.31], [-5.38, 0.55, 41.51], [-7.31, 0.52, 41.49], [-7.3, 3.69, 41.49], [-5.43, 3.66, 41.47], [-7.88, 2.14, 40.61], [-9.75, 2.11, 40.58], [-9.76, 5.28, 40.58], [-7.83, 5.25, 40.57], [-5.38, 2.14, 38.77], [-7.31, 2.11, 38.76], [-7.3, 5.29, 38.75], [-5.43, 5.25, 38.73], [-7.88, 3.74, 37.87], [-9.75, 3.7, 37.85], [-9.76, 0.51, 37.84], [-7.83, 0.48, 37.83], [-5.38, 3.74, 36.03], [-7.31, 3.71, 36.02], [-7.3, 0.51, 36.02], [-5.43, 0.48, 35.99], [-7.88, 5.33, 35.13], [-9.75, 5.3, 35.11], [-9.76, 2.1, 35.11], [-7.83, 2.07, 35.09], [-5.38, 5.32, 33.29], [-7.32, 5.3, 33.27], [-7.31, 2.1, 33.28], [-5.44, 2.08, 33.25], [-7.89, 0.56, 32.4], [-9.75, 0.53, 32.38], [-9.74, 3.69, 32.38], [-7.82, 3.66, 32.37], [-5.4, 0.55, 30.54], [-7.34, 0.56, 30.5], [-7.33, 3.68, 30.51], [-5.46, 3.66, 30.49], [-7.97, 2.15, 29.68], [-9.78, 2.12, 29.71], [-9.62, 5.3, 29.81], [-7.8, 5.27, 29.78], [-10.28, 3.72, 46.93], [-12.07, 3.7, 46.7], [-12.08, 0.51, 46.71], [-10.34, 0.47, 46.94], [-12.81, 5.32, 46.08], [-14.67, 5.3, 46.12], [-14.69, 2.08, 46.13], [-12.76, 2.07, 46.03], [-10.27, 5.32, 44.24], [-12.2, 5.3, 44.18], [-12.2, 2.1, 44.18], [-10.34, 2.07, 44.21], [-12.8, 0.54, 43.34], [-14.67, 0.52, 43.33], [-14.68, 3.69, 43.33], [-12.73, 3.67, 43.31], [-10.28, 0.55, 41.51], [-12.21, 0.52, 41.49], [-12.2, 3.69, 41.49], [-10.33, 3.66, 41.47], [-12.79, 2.14, 40.61], [-14.66, 2.11, 40.58], [-14.67, 5.28, 40.58], [-12.73, 5.25, 40.57], [-10.28, 2.14, 38.77], [-12.21, 2.11, 38.76], [-12.2, 5.29, 38.75], [-10.33, 5.25, 38.73], [-12.79, 3.74, 37.87], [-14.66, 3.7, 37.85], [-14.67, 0.51, 37.84], [-12.73, 0.48, 37.83], [-10.28, 3.74, 36.03], [-12.21, 3.71, 36.02], [-12.2, 0.51, 36.02], [-10.33, 0.48, 35.99], [-12.79, 5.33, 35.13], [-14.66, 5.3, 35.11], [-14.67, 2.1, 35.11], [-12.73, 2.07, 35.09], [-10.27, 5.33, 33.29], [-12.21, 5.31, 33.28], [-12.21, 2.11, 33.28], [-10.34, 2.08, 33.25], [-12.79, 0.55, 32.42], [-14.65, 0.53, 32.4], [-14.64, 3.69, 32.4], [-12.72, 3.68, 32.38], [-10.31, 0.54, 30.54], [-12.23, 0.55, 30.52], [-12.22, 3.68, 30.53], [-10.36, 3.69, 30.49], [-12.8, 2.15, 29.75], [-14.58, 2.12, 29.73], [-14.59, 5.29, 29.92], [-12.77, 5.27, 29.76]], "largest_force_eV_per_A": 0.023}, "run_times": ["structure search with the learned potential PET-MAD and D3 (264 atoms): 646 s on 16 vCPUs (AMD EPYC).", "r²SCAN+rVV10 potentials and edges of a bulk crystal in our DFT code, 2 runs (3 to 8 atoms): 5 to 11 s each on 16 vCPUs (AMD EPYC, Intel Xeon).", "HSE06 band edges of a bulk crystal in our DFT code, 2 runs (3 to 8 atoms): 7 to 8 s each on 16 vCPUs (AMD EPYC).", "r²SCAN+rVV10 relaxation of a slab in our DFT code, 3 runs (96 to 264 atoms): 65 to 1,213 s each on 16 vCPUs (AMD EPYC).", "r²SCAN+rVV10 single point of a slab in our DFT code, 3 runs (96 to 264 atoms): 40 to 470 s each on 16 vCPUs (AMD EPYC)."]}